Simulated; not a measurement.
{"material": "Fddd Sc₂Te₃(001) on Im-3 IrP₃(110)", "family": "junctions of semiconductors and insulators", "design": {"substrate": "IrP3", "film": "Sc2Te3", "fit": 1}, "method": "One abrupt interface between two stoichiometric slabs in vacuum, at 0 K, with the film strained to the substrate. Indices are on the axes of each space group's standard setting. Each crystal was relaxed beforehand in r²SCAN+rVV10 in VASP. The learned potential PET-MAD ranked its faces and endings, and with D3 chose the arrangement, and but for magnetic metals and some other magnets set the film's thinning and inner displacements and each slab's far face, which DFT holds as they are. r²SCAN+rVV10 in our DFT code (PAW, 480 eV, dipole correction) relaxed up to 6 Å on each side of the interface, and the same atoms of each slab alone, for up to three pairs of endings. The values are those of the pair with the highest work of separation less the cost of its two cuts, which is the potential's less what the bare slabs gain in DFT. Band edges are those of the unstrained bulk crystals in HSE06, plus any spin–orbit shift from r²SCAN in VASP, lined up by the atoms' potentials in each slab's middle, and followed to the interface along any field there.", "check_against_measurements": {"summary": "The valence offsets were compared with published measurements on 103 pairs, whatever face was measured, and the conduction offsets on 40, many of them derived from measured gaps. They were 0.91 and 0.93 eV off (root mean square). Half of the valence offsets were within 0.38 eV, but 19 missed by over 1 eV, and the worst by 3.9 eV. Sorted afterwards, those with a face that is said to be made neutral by a partly filled plane, or with a warning of a field, did no better than predicting no change, and those with a gap of over 6 eV were about 1.2 eV off. The work and the dipole are unchecked. About a fifth of the library was added after this comparison: most of its magnets, ordered alloys and semimetals, every crystal of over 24 atoms, and those with Pr, Nd or a noble gas.", "properties": {"valence offset": {"bar": "missed, with a mean error in a change of 0.92 eV, against a bar of 0.35 and 1.76 for predicting no change", "least_change_taken_as_resolved": "0.95 eV"}, "conduction offset": {"bar": "missed, with a mean error in a change of 0.70 eV, against a bar of 0.35 and 1.42 for predicting no change", "least_change_taken_as_resolved": "0.95 eV"}}}, "warnings": ["Nothing tests how far the two crystals would react in time, or whether this interface could be grown. Other faces, endings or oxygen contents can give very different values."], "caution": "Some of these results are doubtful; see the notes after them.", "substrate": {"formula": "IrP3", "space_group": "Im-3", "lattice_lengths_A": [8.019, 8.019, 8.019], "face": "(110)", "cells_in_the_ending": 1, "outer_planes_before_relaxing": "Ir, P₂ at 0.8 Å, P at 1.2 Å, P₂ at 2.0 Å (the cut goes through a plane of Ir₂, and leaves it partly filled, with Ir)", "on_the_relaxed_bare_face": "each element's outermost atom lies at a depth of 0.0 Å for Ir and 0.5 Å for P", "hse06_gap_eV": 0.7, "r2scan_rvv10_gap_without_spin_orbit_coupling_eV": 0.28, "spin_orbit_coupling_included": true, "bare_ionisation_energy_eV": 4.07, "bare_electron_affinity_eV": 3.37}, "film": {"formula": "Sc2Te3", "space_group": "Fddd", "lattice_lengths_A": [8.261, 11.688, 24.725], "face": "(001)", "cells_in_the_ending": 1, "outer_planes_before_relaxing": "ScTe₂, Sc₂Te₂ at 2.1 Å", "on_the_relaxed_bare_face": "each element's outermost atom lies at a depth of 0.0 Å for Te and 0.5 Å for Sc", "note": "The lattice lengths are the unstrained crystal's, and the bare levels the strained film's.", "hse06_gap_eV": 0.33, "r2scan_rvv10_gap_without_spin_orbit_coupling_eV": 0.25, "spin_orbit_coupling_included": true, "bare_ionisation_energy_eV": 4.64, "bare_electron_affinity_eV": 4.31}, "fit": "1 cell of Sc₂Te₃(001) on 1 of IrP₃(110), with [110] along [1-1-1], in 45.5 Å² and 104 atoms; the film is strained by −2.9% and −3.0% in the plane and +1.7% along its normal", "values": {"valence_offset_eV": -0.11, "conduction_offset_eV": -0.47, "work_of_separation_J_per_m2": 1.3, "shortest_distance_across_A": 2.56, "interface_dipole_eV": 0.47, "alignment": "between types I and II, as the two valence edges are nearly level"}, "standard_errors": {"valence_offset_eV": 0.2, "conduction_offset_eV": 0.2, "interface_dipole_eV": 0.2}, "definitions": {"valence_offset_eV": "The film's valence edge less the substrate's.", "conduction_offset_eV": "The film's conduction edge less the substrate's.", "work_of_separation_J_per_m2": "The energy to part the interface into two relaxed slabs, with the film still strained.", "shortest_distance_across_A": "The shortest distance between an atom of the substrate and one of the film.", "interface_dipole_eV": "How far joining raises the film's levels against the substrate's, from where a common vacuum level puts them.", "standard_errors": "Rough allowances for tied endings, a field in a slab, charge in r²SCAN's bands or a semimetal's gap on the k-mesh. They aren't statistical, and leave out the method's own error."}, "search": ["the learned potential PET-MAD, with D3's dispersion, relaxed 32 placings, and has a work of separation of 1.55 J/m² for this one", "IrP₃ ends, before relaxing and in one cell of its face, in Ir, P₂ at 0.8 Å, P at 1.2 Å, P₂ at 2.0 Å (the cut goes through a plane of Ir₂, and leaves it partly filled, with Ir)", "Sc₂Te₃ ends, before relaxing and in one cell of its face, in ScTe₂, Sc₂Te₂ at 2.1 Å"], "other_endings": [], "bonding": "shortest distance across 2.56 Å (Sc–P, the film's atom first); contacts within 1.17 times their covalent radii and 0.7 Å of both atoms' shortest: Sc–P 4.4 per nm² at 2.56–2.73 Å, Te–P 2.2 per nm² at 2.57 Å, Te–Ir 4.4 per nm² at 2.72–2.85 Å, Sc–Ir 2.2 per nm² at 3.23 Å", "structure": {"cell_A": [[6.945, 0.0, 0.0], [-2.315, 6.548, 0.0], [0.0, 0.0, 60.48]], "symbols": "Ir P P P P P P Ir Ir P P P P P P Ir Ir P P P P P P Ir Ir P P P P P P Ir Ir P P P P P P Ir Ir P P P P P P Ir Ir P P P P P P Ir Ir P P P P P P Ir Te Te Sc Sc Te Te Sc Sc Te Te Te Te Sc Sc Te Te Sc Sc Te Te Te Te Sc Sc Te Te Sc Sc Te Te Te Te Sc Sc Te Te Sc Sc Te Te", "substrate_atoms": 64, "positions_from_the_learned_potential_A": [[3.53, 0.06, 7.03], [2.43, 1.9, 7.56], [4.02, 3.4, 7.64], [0.11, 4.9, 7.96], [4.7, 0.25, 8.84], [5.78, 2.18, 8.83], [-1.26, 5.83, 9.49], [3.53, 4.89, 9.59], [1.16, 1.66, 9.55], [1.38, 3.98, 9.63], [4.55, 3.04, 10.5], [3.26, 1.21, 10.45], [0.05, 4.88, 11.19], [0.03, 1.42, 11.62], [3.32, 6.04, 11.62], [-1.16, 3.27, 12.43], [3.47, -0.0, 12.43], [4.6, 5.14, 13.22], [1.32, 0.5, 13.22], [4.6, 1.66, 13.65], [0.03, 3.52, 14.44], [1.32, 5.34, 14.44], [3.31, 2.57, 15.23], [1.16, 1.64, 15.26], [3.47, 4.91, 15.26], [5.95, 0.7, 15.3], [-0.03, 6.3, 16.09], [-1.32, 4.48, 16.09], [4.66, 1.62, 16.88], [2.35, 4.68, 17.31], [1.0, 2.78, 17.31], [3.47, -0.0, 18.1], [-1.16, 3.27, 18.1], [2.28, 1.86, 18.89], [3.63, 3.77, 18.89], [-0.03, 4.93, 19.32], [4.66, 0.25, 20.11], [5.95, 2.07, 20.11], [-1.32, 5.84, 20.9], [3.47, 4.91, 20.94], [1.16, 1.64, 20.94], [1.32, 3.98, 20.97], [4.6, 3.02, 21.76], [3.31, 1.2, 21.76], [0.03, 4.89, 22.55], [0.03, 1.41, 22.98], [3.31, 6.05, 22.98], [5.79, 3.26, 23.78], [1.15, 6.55, 23.76], [4.59, 5.13, 24.58], [1.33, 0.51, 24.59], [4.58, 1.67, 24.99], [0.04, 3.44, 25.76], [1.33, 5.27, 25.65], [3.29, 2.6, 26.59], [1.19, 1.63, 26.68], [3.41, 4.94, 26.6], [5.95, 0.73, 26.65], [0.08, 6.1, 27.33], [-1.37, 4.43, 27.42], [4.69, 1.7, 28.16], [1.81, 5.02, 28.46], [0.87, 2.93, 28.66], [5.73, 3.31, 29.38], [1.38, 5.58, 53.45], [5.84, 2.43, 53.45], [3.62, 4.01, 52.89], [4.77, 0.73, 51.37], [2.38, 2.25, 51.14], [4.85, 5.77, 51.14], [0.14, 4.01, 51.35], [3.61, 4.01, 49.13], [5.95, 2.35, 49.2], [1.27, 5.67, 49.19], [4.74, 5.68, 47.1], [2.48, 2.33, 47.1], [0.14, 4.01, 47.07], [3.61, 4.01, 45.02], [1.33, 5.69, 45.0], [5.9, 2.34, 45.01], [1.29, 0.74, 44.99], [0.14, 4.01, 42.93], [2.5, 2.35, 42.91], [4.72, 5.66, 42.91], [5.88, 2.39, 40.82], [1.34, 5.63, 40.82], [1.3, 0.74, 40.79], [0.14, 4.01, 38.74], [4.74, 5.61, 38.72], [2.49, 2.41, 38.72], [4.77, 0.73, 38.7], [1.3, 0.73, 36.65], [1.32, 5.61, 36.62], [5.9, 2.41, 36.62], [2.44, 2.41, 34.58], [4.74, 5.54, 34.66], [4.75, 0.72, 34.53], [1.28, 0.63, 32.66], [5.93, 2.33, 32.13], [1.21, 5.47, 32.58], [3.65, 4.05, 32.48], [4.58, 0.37, 30.34], [4.85, 5.68, 30.43], [2.42, 2.24, 30.6]], "relaxed_positions_A": [[3.53, 0.06, 7.03], [2.43, 1.9, 7.56], [4.02, 3.4, 7.64], [0.11, 4.9, 7.96], [4.7, 0.25, 8.84], [5.78, 2.18, 8.83], [-1.26, 5.83, 9.49], [3.53, 4.89, 9.59], [1.16, 1.66, 9.55], [1.38, 3.98, 9.63], [4.55, 3.04, 10.5], [3.26, 1.21, 10.45], [0.05, 4.88, 11.19], [0.03, 1.42, 11.62], [3.32, 6.04, 11.62], [-1.16, 3.27, 12.43], [3.47, 0.0, 12.43], [4.6, 5.14, 13.22], [1.32, 0.5, 13.22], [4.6, 1.66, 13.65], [0.03, 3.52, 14.44], [1.32, 5.34, 14.44], [3.31, 2.57, 15.23], [1.16, 1.64, 15.26], [3.47, 4.91, 15.26], [5.95, 0.7, 15.3], [-0.03, 6.3, 16.09], [-1.32, 4.48, 16.09], [4.66, 1.62, 16.88], [2.35, 4.68, 17.31], [1.0, 2.78, 17.31], [3.47, 0.0, 18.1], [-1.16, 3.27, 18.1], [2.28, 1.86, 18.89], [3.63, 3.77, 18.89], [-0.03, 4.93, 19.32], [4.66, 0.25, 20.11], [5.95, 2.07, 20.11], [-1.32, 5.84, 20.9], [3.47, 4.91, 20.94], [1.16, 1.64, 20.94], [1.32, 3.98, 20.97], [4.6, 3.02, 21.76], [3.31, 1.2, 21.76], [0.03, 4.89, 22.55], [0.03, 1.41, 22.98], [3.31, 6.05, 22.98], [5.78, 3.26, 23.78], [1.15, 6.54, 23.76], [4.59, 5.13, 24.58], [1.32, 0.5, 24.59], [4.57, 1.67, 25.0], [0.03, 3.44, 25.78], [1.31, 5.28, 25.69], [3.29, 2.6, 26.59], [1.18, 1.63, 26.68], [3.41, 4.95, 26.6], [5.93, 0.74, 26.66], [0.08, 6.11, 27.39], [-1.38, 4.42, 27.43], [4.65, 1.72, 28.17], [1.86, 5.02, 28.5], [0.87, 2.93, 28.71], [5.73, 3.3, 29.41], [1.4, 5.62, 53.47], [5.86, 2.47, 53.46], [3.64, 4.04, 52.91], [4.79, 0.77, 51.38], [2.4, 2.29, 51.16], [4.87, 5.8, 51.15], [0.16, 4.04, 51.36], [3.63, 4.04, 49.15], [5.97, 2.39, 49.21], [1.3, 5.71, 49.21], [4.76, 5.72, 47.12], [2.5, 2.37, 47.11], [0.16, 4.04, 47.09], [3.63, 4.04, 45.04], [1.35, 5.72, 45.01], [5.92, 2.37, 45.02], [1.32, 0.77, 45.0], [0.16, 4.05, 42.94], [2.52, 2.39, 42.92], [4.74, 5.7, 42.92], [5.9, 2.42, 40.83], [1.36, 5.66, 40.83], [1.32, 0.77, 40.8], [0.16, 4.05, 38.75], [4.76, 5.65, 38.73], [2.51, 2.45, 38.73], [4.79, 0.77, 38.71], [1.32, 0.77, 36.66], [1.34, 5.64, 36.63], [5.92, 2.44, 36.63], [2.47, 2.44, 34.58], [4.77, 5.58, 34.66], [4.78, 0.75, 34.54], [1.33, 0.66, 32.64], [5.99, 2.37, 32.09], [1.25, 5.48, 32.6], [3.69, 4.06, 32.48], [4.64, 0.41, 30.37], [4.91, 5.68, 30.41], [2.47, 2.26, 30.61]], "largest_force_eV_per_A": 0.056}, "notes_on_the_results": {"warnings": ["The slab of IrP₃ carries a field, by which its levels are put 0.14 eV lower at the interface than in its middle. The values are less sure for that.", "Alone, the slab of IrP₃ has states deep in its gap, as a face that isn't fully reconstructed does. Its bare levels, the dipole and the work may therefore be far from a real surface's, and so may the line-up where the crystals hardly bond.", "r²SCAN all but closes Sc₂Te₃'s gap, so its edges are less sure.", "In r²SCAN's narrower gaps the two crystals' bands overlap, so charge that passes between them may make the offsets too small."]}, "run_times": ["structure search with the learned potential PET-MAD and D3 (104 atoms): 171 s on 16 vCPUs (AMD EPYC).", "r²SCAN+rVV10 potentials and edges of a bulk crystal in our DFT code, 2 runs (16 to 20 atoms): 5 to 26 s each on 16 vCPUs (AMD EPYC, Intel Xeon).", "HSE06 band edges of a bulk crystal in our DFT code (16 atoms): 12 s on 16 vCPUs (AMD EPYC).", "HSE06 band edges of a bulk crystal in our DFT code (20 atoms): 36 s on 60 vCPUs (AMD EPYC).", "r²SCAN+rVV10 relaxation of a slab in our DFT code, 3 runs (40 to 104 atoms): 74 to 607 s each on 16 vCPUs (AMD EPYC, Intel Xeon).", "r²SCAN+rVV10 single point of a slab in our DFT code, 3 runs (40 to 104 atoms): 40 to 125 s each on 16 vCPUs (AMD EPYC, Intel Xeon)."]}